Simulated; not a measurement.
{"material": "Pm-3m ThRh₃(100) on P-3m1 Nd₂O₂Se(01-11)", "family": "metals on semiconductors and insulators", "design": {"substrate": "Nd2O2Se", "film": "ThRh3", "fit": 1}, "method": "One abrupt interface between two stoichiometric slabs in vacuum, at 0 K, with the film strained to the substrate. Indices are on the axes of each space group's standard setting. Each crystal was relaxed beforehand in r²SCAN+rVV10 in VASP. The learned potential PET-MAD ranked its faces and endings, and with D3 chose the arrangement, and but for magnetic metals and some other magnets set the film's thinning and inner displacements and each slab's far face, which DFT holds as they are. r²SCAN+rVV10 in our DFT code (PAW, 480 eV, dipole correction) relaxed up to 6 Å on each side of the interface, and the same atoms of each slab alone, for up to three pairs of endings. The values are those of the pair with the highest work of separation less the cost of its two cuts, which is the potential's less what the bare slabs gain in DFT. Band edges are those of the unstrained bulk crystals in HSE06, plus any spin–orbit shift from r²SCAN in VASP, lined up by the atoms' potentials in each slab's middle, and followed to the interface along any field there.", "check_against_measurements": {"summary": "The barriers were compared with published measurements on 249 pairs, whatever face was measured and with a pair's two barriers related by its measured gap, and were 0.45 eV off for electrons and 0.53 for holes (root mean square), with the largest misses on wide gaps. Their differences between two substrates under one metal beat predicting none, though for electrons only narrowly without the gaps of over 5 eV, but those between two metals on one substrate didn't: they were 0.44 eV off against 0.38, though 70% of those measured at 0.2 eV or more had the right sign. The works were compared with those of 62 pairs, mostly from liquid drops on ceramics or glass and then raised by 28% (the median by which the solid metals' calculated surface energies exceed their liquids' measured surface tensions), and were 0.76 J/m² too high on average, most of all on nitrides, SiC and diamond, and their differences were worse than predicting none (1.04 against 0.54 J/m²). The dipole is unchecked. Where two metals' barriers were calculated to differ by 0.65 eV or more, the measured difference was typically a third of that, so a ranking of metals is the calculation's, and may not hold in real contacts. The 25 electron barriers that were calculated at 0.6 eV or less, with 1.5 eV or more for holes, were 0.5 eV too low on average. About a fifth of the library was added after this comparison: most of its magnets, ordered alloys and semimetals, every crystal of over 24 atoms, and those with Pr, Nd or a noble gas. Eleven electron barriers with those metals, seven of them Cr's, were then 0.77 eV off, or 0.43 without Cr on BN, which was 2.2 eV too low. Three more were stopped unfinished.", "properties": {"electron barrier": {"bar": "missed, with an error in a change of substrate of 0.63 eV, against a bar of 0.40 and 1.31 for predicting no change", "least_change_taken_as_resolved": "0.65 eV"}, "hole barrier": {"bar": "missed, with an error in a change of substrate of 0.80 eV, against a bar of 0.40 and 1.71 for predicting no change", "least_change_taken_as_resolved": "0.8 eV"}}, "failed": {"a barrier's change between two metals on one substrate": "an error of 0.44 eV, against a bar of 0.40 and 0.38 for predicting no change", "work of separation": "an error in a change of 1.04 J/m², against a bar of 0.45 and 0.54 for predicting no change"}}, "known_limit": "Against measurements of liquid metals on crystals with a gap, this method's works of separation did worse than predicting no change. They are those of ideal, clean faces, and can be many times the measured ones, above all on diamond, SiC and nitrides.", "warnings": ["The 4f electrons of Nd are held in the core, as for a trivalent atom, by pslibrary's PAW files with an added f projector that was set by agreement with VASP.", "In real Nd₂O₂Se, 4f levels can lie inside this gap, which may then be narrower, and neither code has them.", "Nothing tests how far the two crystals would react in time, or whether this interface could be grown. Other faces, endings or oxygen contents can give very different values."], "substrate": {"formula": "Nd2O2Se", "space_group": "P-3m1", "lattice_lengths_A": [3.991, 3.991, 7.023], "face": "(01-11)", "cells_in_the_ending": 1, "outer_planes_before_relaxing": "O, Nd₂Se at 0.9 Å, O at 1.8 Å", "on_the_relaxed_bare_face": "each element's outermost atom lies at a depth of 0.0 Å for O, 0.5 Å for Se and 0.6 Å for Nd", "hse06_gap_eV": 2.98, "r2scan_rvv10_gap_without_spin_orbit_coupling_eV": 2.46, "spin_orbit_coupling_included": true, "bare_ionisation_energy_eV": 5.22, "bare_electron_affinity_eV": 2.24}, "film": {"formula": "ThRh3", "space_group": "Pm-3m", "lattice_lengths_A": [4.095, 4.095, 4.095], "face": "(100)", "cells_in_the_ending": 1, "outer_planes_before_relaxing": "Rh₂, ThRh at 2.0 Å", "on_the_relaxed_bare_face": "each element's outermost atom lies at a depth of 0.0 Å for Rh and 2.0 Å for Th", "note": "The lattice lengths are the unstrained crystal's, and the bare levels the strained film's.", "bare_work_function_eV": 4.86}, "fit": "4 cells of ThRh₃(100) on 2 of Nd₂O₂Se(01-11), with [010] along [2-1-10], in 62.5 Å² and 108 atoms; the film is strained by −2.5% and −4.4% in the plane and +3.6% along its normal", "values": {"electron_barrier_eV": 1.13, "hole_barrier_eV": 1.85, "work_of_separation_J_per_m2": 1.83, "shortest_distance_across_A": 2.1, "interface_dipole_eV": 1.48}, "standard_errors": {}, "definitions": {"electron_barrier_eV": "The substrate's conduction edge less the Fermi level.", "hole_barrier_eV": "The Fermi level less the substrate's valence edge.", "work_of_separation_J_per_m2": "The energy to part the interface into two relaxed slabs, with the film still strained.", "shortest_distance_across_A": "The shortest distance between an atom of the substrate and one of the film.", "interface_dipole_eV": "How far joining raises the film's levels against the substrate's, from where a common vacuum level puts them."}, "search": ["the learned potential PET-MAD, with D3's dispersion, relaxed 32 placings of 2 pairs of endings, and has a work of separation of 2.00 J/m² for this one", "Nd₂O₂Se ends, before relaxing and in one cell of its face, in O, Nd₂Se at 0.9 Å, O at 1.8 Å", "ThRh₃ ends, before relaxing and in one cell of its face, in Rh₂, ThRh at 2.0 Å", "the potential has no spin, and was given La in place of Nd"], "other_endings": ["in the same DFT with ThRh₃ ending in ThRh, Rh₂ at 2.0 Å, which ranks 0.43 J/m² behind: electron barrier 0.90 eV, hole barrier 2.08 eV, dipole +0.34 eV and work of separation 1.41 J/m², with a bare work function of 3.48 eV for ThRh₃ and Th–O nearest across (its joined cell's furthest atom, of Rh, moved 0.35 Å)"], "bonding": "shortest distance across 2.10 Å (Rh–O, the film's atom first); contacts within 1.17 times their covalent radii and 0.7 Å of both atoms' shortest: Rh–O 3.2 per nm² at 2.10–2.25 Å, Rh–Se 8.0 per nm² at 2.47–2.64 Å, Rh–Nd 4.8 per nm² at 2.85–3.09 Å", "structure": {"cell_A": [[3.991, 0.0, 0.0], [0.0, 15.655, 0.0], [0.0, 0.0, 43.2]], "symbols": "O Nd Se Nd O O Nd Se Nd O O Nd Se Nd O O Nd Se Nd O O Nd Se Nd O O Nd Se Nd O O Nd Se Nd O O Nd Se Nd O O Nd Se Nd O O Nd Se Nd O O Nd Se Nd O O Nd Se Nd O Th Rh Rh Rh Th Rh Rh Rh Th Rh Rh Rh Th Rh Rh Rh Th Rh Rh Rh Th Rh Rh Rh Th Rh Rh Rh Th Rh Rh Rh Th Rh Rh Rh Th Rh Rh Rh Th Rh Rh Rh Th Rh Rh Rh", "substrate_atoms": 60, "positions_from_the_learned_potential_A": [[3.99, 3.27, 6.74], [1.99, 2.2, 7.31], [1.99, 7.62, 7.26], [3.99, 5.34, 7.71], [1.99, 4.31, 8.51], [1.99, 1.68, 9.69], [3.99, 0.61, 10.47], [3.99, 6.13, 10.64], [1.99, 3.81, 10.82], [0.0, 2.73, 11.61], [3.99, 0.13, 12.9], [0.0, 6.9, 13.67], [2.0, 4.58, 13.8], [3.99, 2.25, 13.94], [2.0, 1.2, 14.71], [3.99, 6.43, 16.0], [2.0, 5.38, 16.77], [0.0, 3.05, 16.91], [2.0, 0.73, 17.05], [2.0, 7.5, 17.81], [2.0, 4.95, 19.17], [3.99, 3.85, 19.96], [2.0, 1.55, 20.13], [2.0, 7.06, 20.17], [0.0, 6.09, 21.01], [3.99, 3.44, 22.29], [1.99, 2.4, 23.22], [0.0, 0.08, 23.36], [3.99, 5.58, 23.37], [1.99, 4.65, 23.97], [1.99, 11.1, 6.74], [3.99, 10.03, 7.31], [3.99, 15.45, 7.26], [1.99, 13.17, 7.71], [3.99, 12.14, 8.51], [3.99, 9.51, 9.69], [1.99, 8.44, 10.47], [1.99, 13.96, 10.64], [3.99, 11.63, 10.82], [2.0, 10.55, 11.61], [2.0, 7.95, 12.9], [2.0, 14.73, 13.67], [0.0, 12.4, 13.8], [2.0, 10.08, 13.94], [0.0, 9.03, 14.71], [2.0, 14.26, 16.0], [0.0, 13.2, 16.77], [2.0, 10.88, 16.91], [3.99, 8.55, 17.05], [0.0, 15.33, 17.81], [0.0, 12.75, 19.15], [2.0, 11.68, 19.92], [0.0, 9.34, 20.14], [0.0, 14.89, 20.22], [2.0, 13.83, 20.97], [2.0, 11.15, 22.24], [0.0, 10.2, 23.14], [2.0, 7.99, 24.29], [2.0, 13.38, 23.37], [0.01, 12.32, 23.88], [0.02, 2.02, 36.46], [2.01, 0.06, 36.23], [0.01, 0.07, 34.29], [2.01, 2.02, 34.28], [0.01, 2.02, 32.17], [2.01, 0.06, 32.16], [0.01, 0.07, 30.1], [2.01, 2.03, 30.09], [0.02, 2.01, 28.02], [2.01, 0.08, 28.03], [0.01, 0.07, 25.81], [2.01, 1.92, 25.95], [0.02, 13.76, 36.46], [2.01, 11.8, 36.23], [0.01, 11.81, 34.29], [2.01, 13.76, 34.28], [0.01, 13.76, 32.17], [2.01, 11.81, 32.16], [0.01, 11.77, 30.05], [2.01, 13.75, 30.09], [0.02, 13.77, 28.04], [2.01, 11.78, 27.95], [0.01, 11.93, 25.9], [2.01, 13.86, 26.07], [0.02, 9.85, 36.46], [2.01, 7.89, 36.23], [0.01, 7.89, 34.29], [2.01, 9.85, 34.28], [0.01, 9.85, 32.17], [2.01, 7.89, 32.16], [0.01, 7.88, 30.02], [2.01, 9.82, 30.02], [0.01, 9.82, 27.89], [2.01, 7.85, 27.85], [0.01, 7.94, 25.72], [2.0, 9.99, 25.78], [0.02, 5.93, 36.46], [2.01, 3.97, 36.23], [0.01, 3.98, 34.29], [2.01, 5.93, 34.28], [0.01, 5.93, 32.17], [2.01, 3.98, 32.16], [0.01, 4.0, 30.06], [2.01, 5.93, 30.02], [0.01, 5.92, 27.88], [2.01, 3.97, 27.94], [0.01, 3.84, 25.95], [2.0, 5.87, 25.76]], "relaxed_positions_A": [[3.99, 3.27, 6.74], [1.99, 2.2, 7.31], [1.99, 7.62, 7.26], [3.99, 5.34, 7.71], [1.99, 4.31, 8.51], [1.99, 1.68, 9.69], [3.99, 0.61, 10.47], [3.99, 6.13, 10.64], [1.99, 3.81, 10.82], [0.0, 2.73, 11.61], [3.99, 0.13, 12.9], [0.0, 6.9, 13.67], [2.0, 4.58, 13.8], [3.99, 2.25, 13.94], [2.0, 1.2, 14.71], [3.99, 6.43, 16.0], [2.0, 5.38, 16.77], [0.0, 3.05, 16.91], [2.0, 0.73, 17.05], [2.0, 7.5, 17.81], [2.0, 4.94, 19.11], [3.99, 3.87, 19.9], [2.0, 1.55, 20.03], [2.0, 7.04, 20.11], [0.0, 6.09, 20.93], [3.99, 3.42, 22.15], [2.0, 2.43, 23.03], [0.0, 0.09, 23.19], [3.99, 5.55, 23.27], [2.0, 4.63, 23.76], [1.99, 11.1, 6.74], [3.99, 10.03, 7.31], [3.99, 15.45, 7.26], [1.99, 13.17, 7.71], [3.99, 12.14, 8.51], [3.99, 9.51, 9.69], [1.99, 8.44, 10.47], [1.99, 13.96, 10.64], [3.99, 11.63, 10.82], [2.0, 10.55, 11.61], [2.0, 7.95, 12.9], [2.0, 14.73, 13.67], [0.0, 12.4, 13.8], [2.0, 10.08, 13.94], [0.0, 9.03, 14.71], [2.0, 14.26, 16.0], [0.0, 13.2, 16.77], [2.0, 10.88, 16.91], [3.99, 8.55, 17.05], [0.0, 15.33, 17.81], [0.0, 12.73, 19.09], [2.0, 11.69, 19.87], [0.0, 9.33, 20.09], [0.0, 14.88, 20.14], [2.0, 13.85, 20.84], [2.0, 11.18, 22.14], [0.0, 10.26, 23.06], [2.0, 7.99, 24.09], [2.0, 13.39, 23.18], [0.0, 12.4, 23.7], [0.01, 1.98, 36.34], [2.0, 0.02, 36.1], [0.01, 0.03, 34.17], [2.0, 1.98, 34.16], [0.01, 1.99, 32.05], [2.0, 0.03, 32.04], [0.01, 0.04, 29.98], [2.0, 1.99, 29.96], [0.01, 1.97, 27.87], [2.0, 0.03, 27.95], [0.01, 0.03, 25.69], [2.0, 1.89, 25.88], [0.01, 13.72, 36.34], [2.0, 11.76, 36.1], [0.01, 11.77, 34.17], [2.0, 13.72, 34.16], [0.01, 13.73, 32.05], [2.0, 11.77, 32.04], [0.01, 11.73, 29.93], [2.0, 13.71, 29.97], [0.01, 13.73, 27.91], [2.0, 11.73, 27.84], [0.01, 11.94, 25.74], [2.0, 13.81, 26.0], [0.01, 9.81, 36.34], [2.0, 7.85, 36.1], [0.01, 7.86, 34.17], [2.0, 9.81, 34.16], [0.01, 9.81, 32.05], [2.0, 7.86, 32.04], [0.01, 7.84, 29.89], [2.0, 9.79, 29.9], [0.01, 9.79, 27.75], [2.0, 7.82, 27.71], [0.01, 7.91, 25.55], [2.0, 9.99, 25.64], [0.01, 5.9, 36.34], [2.0, 3.94, 36.1], [0.01, 3.95, 34.17], [2.0, 5.9, 34.16], [0.01, 5.9, 32.05], [2.0, 3.94, 32.04], [0.01, 3.96, 29.93], [2.0, 5.91, 29.91], [0.01, 5.89, 27.74], [2.0, 3.94, 27.85], [0.01, 3.8, 25.82], [2.0, 5.86, 25.64]], "largest_force_eV_per_A": 0.073}, "run_times": ["structure search with the learned potential PET-MAD and D3 (108 atoms): 259 s on 16 vCPUs (AMD EPYC).", "r²SCAN+rVV10 potentials and edges of a bulk crystal in our DFT code (5 atoms): 5 s on 16 vCPUs (AMD EPYC).", "HSE06 band edges of a bulk crystal in our DFT code (5 atoms): 28 s on 16 vCPUs (AMD EPYC).", "r²SCAN+rVV10 relaxation of a slab in our DFT code, 5 runs (48 to 108 atoms): 44 to 533 s each on 16 vCPUs (AMD EPYC, Intel Xeon).", "r²SCAN+rVV10 single point of a slab in our DFT code, 5 runs (48 to 108 atoms): 31 to 311 s each on 16 vCPUs (AMD EPYC)."]}